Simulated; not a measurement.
{"series": "Adsorption of EtOH on metals with adsorbed O", "what_changes": "the metal, with its usual cover of O", "about": "These values are gathered from the members' own records, and the series may have further members that aren't given here. A pair of members is compared in the methods that have both. The methods disagree on it if two put it in opposite orders, each by more than any stated margin, and it's otherwise too close to tell if one is within that margin. Signs are counted likewise. A percentage is null where the mean size is within the margin. Agreement between methods doesn't show that they're right.", "quantities": [{"quantity": "adsorption energy, in eV", "methods_and_checks": ["Plane-wave PAW DFT, with one adsorbate in a periodic slab's cell. A learned potential proposed the poses, r²SCAN+rVV10 relaxed the best, and the other functionals took its lowest structure, which they relaxed again on metals and left as it was elsewhere, so another form may be lower in them. Each value is for the lowest structure found in which the adsorbate stays whole, counted from the clean slab and the free adsorbate, and is negative for binding. A member that reacted in every start, or in effect in its lowest structure, is missing. Reactions weren't searched for and no barrier was calculated, so a member with no remark on a lower product may be only metastable too. Members can also differ in their cell, as each one's coverage shows, and unlike surfaces in their slab's thickness and in how fully they're ended."], "members": [{"member": "Mo(110), with half a layer of O in threefold hollows (2×1)", "note": "0.9 per nm²; O bonded to the surface's Mo at 2.37 Å; its class is unchecked against measurements", "r²SCAN+rVV10": -1.12, "rev-vdW-DF2": -0.96, "vdW-DF2": -0.77}, {"member": "Ru(0001), with a quarter layer of O in hcp hollows (2×2)", "note": "1.0 per nm²; O bonded to the surface's Ru at 2.21 Å, hydrogen-bonded; its class is unchecked against measurements", "r²SCAN+rVV10": -1.23, "rev-vdW-DF2": -1.04, "vdW-DF2": -0.86}, {"member": "W(110), with half a layer of O in threefold hollows (2×1)", "note": "0.9 per nm²; O bonded to the surface's W at 2.36 Å; its class is unchecked against measurements", "r²SCAN+rVV10": -1.03, "rev-vdW-DF2": -0.86, "vdW-DF2": -0.68}, {"member": "Ir(111), with a quarter layer of O in fcc hollows (2×2)", "note": "1.0 per nm²; O bonded to the surface's Ir at 2.21 Å, hydrogen-bonded; its class is unchecked against measurements", "r²SCAN+rVV10": -1.15, "rev-vdW-DF2": -0.94, "vdW-DF2": -0.71}, {"member": "Pt(111), with a quarter layer of O in fcc hollows (2×2)", "note": "0.9 per nm²; O bonded to the surface's Pt at 2.29 Å, hydrogen-bonded; its class is unchecked against measurements", "r²SCAN+rVV10": -0.88, "rev-vdW-DF2": -0.71, "vdW-DF2": -0.58}], "agreement": {"margin": 0.05, "all methods": {"on_each_member's_sign": {"agree": 5, "disagree": 0}, "on_each_pair's_order": {"agree": 8, "disagree": 0, "too_close_to_tell": 2}}, "rev-vdW-DF2 against r²SCAN+rVV10": {"on_each_member's_sign": {"agree": 5, "disagree": 0}, "on_each_pair's_order": {"agree": 9, "disagree": 0, "too_close_to_tell": 1}, "mean_difference": 0.18, "mean_absolute_difference_as_percent_of_the_mean_size": 16.6, "mean_absolute_difference_in_changes_between_members_as_percent_of_their_mean_size": 14.6}, "vdW-DF2 against r²SCAN+rVV10": {"on_each_member's_sign": {"agree": 5, "disagree": 0}, "on_each_pair's_order": {"agree": 8, "disagree": 0, "too_close_to_tell": 2}, "mean_difference": 0.362, "mean_absolute_difference_as_percent_of_the_mean_size": 33.5, "mean_absolute_difference_in_changes_between_members_as_percent_of_their_mean_size": 36.6}}}]}